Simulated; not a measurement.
{"material": "amorphous Al₃₇Mg₃₀Ta₂₁Si₁₂ oxide", "family": "silicate, aluminate and oxynitride glasses", "design": {"Al": 37, "Mg": 30, "Sr": 0, "La": 0, "Y": 0, "Sc": 0, "Ta": 21, "Ti": 0, "nitrogen": 0}, "nominal_atomic_percent": {"Al": 14.12, "Mg": 11.45, "Ta": 8.02, "Si": 4.58, "O": 61.83}, "method": "One small cell of this glass, which a learned potential quenched from the melt. r²SCAN in the DFT code relaxed the atoms without spin, in a cell whose volume the potential had set, and HSE06 was run on the result. A gap lies between a cell's highest filled and lowest empty levels at Γ, so tail and defect states count. The formation energy is from the elements' crystals and O₂ and N₂ molecules, with no correction. The quench is many orders of magnitude faster than any real melt's, and the glass has no hydrogen or pores, so a deposited film may be denser or lighter. This composition may crystallise or unmix when it is really melted.", "check_against_measurements": "None of these values has been checked against measurements.", "atoms_in_the_cell": {"Al": 12, "Mg": 9, "O": 50, "Si": 4, "Ta": 6}, "shows_crystalline_order": false, "formation_energy_ev_per_atom": -3.014, "r2scan_gap_ev": 4.21, "hse06_gap_ev": 5.409, "relaxation": {"converged": true, "steps": 9, "energy_change_ev": -0.167, "largest_force_left_ev_per_angstrom": 0.058}, "structure_from_the_learned_potential": {"cubic_cell_side_angstrom": 10.04, "positions_angstrom": {"Al": [[0.214, 5.424, 2.588], [5.695, 5.505, 8.64], [7.736, 7.418, 9.109], [2.668, 0.367, 4.913], [3.471, 0.363, 7.86], [7.702, 6.225, 6.113], [6.275, 9.844, 0.571], [4.83, 5.394, 5.588], [3.646, 8.033, 9.356], [7.135, 4.285, 3.591], [0.893, 1.846, 6.729], [9.918, 2.555, 4.11]], "Mg": [[8.175, 7.486, 3.346], [5.565, 3.243, 1.143], [0.185, 9.87, 2.14], [9.135, 0.192, 8.987], [5.98, 9.915, 3.495], [2.086, 7.763, 3.085], [7.085, 2.236, 5.554], [8.019, 4.957, 1.015], [2.842, 5.52, 8.371]], "O": [[1.762, 1.947, 0.799], [6.42, 7.984, 2.606], [3.623, 8.561, 7.499], [0.671, 6.946, 1.65], [5.171, 8.424, 0.185], [9.364, 6.863, 9.394], [4.35, 0.826, 4.564], [5.843, 3.811, 9.263], [8.873, 1.877, 0.203], [1.187, 3.496, 6.258], [7.394, 0.442, 1.923], [3.187, 9.94, 9.572], [3.662, 7.091, 2.192], [5.83, 5.068, 2.233], [7.006, 6.488, 7.722], [4.528, 1.719, 7.848], [7.896, 7.748, 5.289], [2.157, 9.681, 2.413], [0.689, 4.094, 3.745], [7.228, 0.352, 4.983], [3.915, 2.571, 2.019], [8.445, 5.606, 2.874], [5.821, 2.962, 4.104], [6.836, 6.235, 0.107], [4.322, 6.278, 9.56], [9.921, 4.334, 1.065], [9.918, 1.253, 5.392], [5.978, 1.451, 9.936], [0.23, 9.173, 0.311], [4.446, 7.084, 5.373], [4.883, 0.188, 1.875], [7.511, 9.108, 9.497], [1.058, 6.404, 4.001], [9.556, 8.945, 3.725], [1.687, 4.137, 8.971], [9.345, 5.602, 6.172], [2.297, 0.774, 6.633], [3.604, 4.368, 4.768], [2.125, 1.852, 4.101], [7.095, 2.238, 7.466], [7.41, 3.199, 1.91], [8.342, 3.264, 4.48], [0.331, 1.777, 8.347], [9.579, 1.638, 2.634], [2.451, 8.667, 5.014], [4.6, 5.121, 7.29], [6.566, 5.283, 5.105], [9.304, 9.349, 7.188], [1.995, 7.352, 9.402], [2.17, 6.431, 6.567]], "Si": [[3.175, 7.691, 6.114], [8.246, 1.805, 1.702], [5.901, 2.292, 8.516], [0.564, 7.58, 0.124]], "Ta": [[3.182, 0.72, 1.301], [3.933, 2.693, 3.929], [0.955, 5.193, 5.49], [0.592, 2.998, 9.876], [8.807, 9.49, 5.422], [5.34, 6.838, 1.541]]}}, "structure_relaxed_by_dft": {"cubic_cell_side_angstrom": 10.04, "positions_angstrom": {"Al": [[0.212, 5.405, 2.581], [5.709, 5.507, 8.639], [7.742, 7.412, 9.09], [2.729, 0.378, 4.956], [3.453, 0.368, 7.889], [7.696, 6.245, 6.082], [6.289, 9.83, 0.545], [4.824, 5.396, 5.587], [3.661, 8.002, 9.367], [7.112, 4.287, 3.595], [0.903, 1.875, 6.723], [9.824, 2.57, 4.123]], "Mg": [[8.25, 7.502, 3.301], [5.556, 3.279, 1.142], [0.203, 9.933, 2.111], [9.14, 0.205, 8.961], [5.988, 9.922, 3.517], [2.048, 7.748, 3.075], [7.024, 2.226, 5.589], [8.029, 4.96, 1.006], [2.867, 5.48, 8.349]], "O": [[1.713, 1.906, 0.873], [6.44, 7.961, 2.6], [3.637, 8.575, 7.507], [0.641, 6.944, 1.63], [5.184, 8.416, 0.175], [9.381, 6.881, 9.355], [4.399, 0.847, 4.609], [5.822, 3.81, 9.276], [8.853, 1.854, 0.188], [1.243, 3.526, 6.284], [7.369, 0.442, 1.915], [3.188, 9.935, 9.605], [3.677, 7.093, 2.222], [5.797, 5.07, 2.244], [7.009, 6.493, 7.693], [4.492, 1.726, 7.863], [7.95, 7.753, 5.246], [2.169, 9.65, 2.378], [0.654, 4.078, 3.778], [7.246, 0.361, 4.986], [3.911, 2.578, 2.007], [8.439, 5.598, 2.868], [5.801, 2.936, 4.103], [6.842, 6.225, 0.091], [4.318, 6.268, 9.54], [9.917, 4.322, 1.058], [9.913, 1.284, 5.396], [5.909, 1.445, 9.963], [0.221, 9.185, 0.301], [4.461, 7.095, 5.389], [4.853, 0.122, 1.914], [7.53, 9.11, 9.48], [1.046, 6.378, 3.982], [9.627, 8.959, 3.688], [1.785, 4.083, 9.061], [9.341, 5.578, 6.134], [2.292, 0.776, 6.652], [3.607, 4.388, 4.721], [2.177, 1.816, 4.098], [7.053, 2.233, 7.497], [7.399, 3.201, 1.905], [8.276, 3.27, 4.522], [0.342, 1.804, 8.347], [9.524, 1.658, 2.646], [2.467, 8.681, 5.022], [4.616, 5.091, 7.283], [6.55, 5.292, 5.092], [9.296, 9.375, 7.151], [2.001, 7.367, 9.409], [2.183, 6.441, 6.567]], "Si": [[3.187, 7.701, 6.12], [8.218, 1.806, 1.675], [5.865, 2.29, 8.542], [0.559, 7.597, 0.11]], "Ta": [[3.204, 0.703, 1.322], [3.923, 2.709, 3.915], [0.965, 5.202, 5.485], [0.624, 2.981, 9.893], [8.826, 9.505, 5.39], [5.335, 6.838, 1.554]]}}, "run_times": ["a learned potential's quench at 7 K/ps in LAMMPS, 4 melts to a run, 4 runs (398 to 399 atoms): 2,911 to 4,541 s each on 4 vCPUs (AMD EPYC, Intel Xeon).", "a learned potential's quench of 6 small cells in LAMMPS (81 atoms): 286 s on 4 vCPUs (AMD EPYC).", "r²SCAN relaxation, 6 runs (79 to 82 atoms): 32 to 141 s each on 16 vCPUs (AMD EPYC, Intel Xeon).", "r²SCAN single point, 6 runs (79 to 82 atoms): 5 to 8 s each on 16 vCPUs (AMD EPYC, Intel Xeon).", "HSE06 single point, 6 runs (79 to 82 atoms): 13 to 29 s each on 16 vCPUs (AMD EPYC, Intel Xeon)."]}